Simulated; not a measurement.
{"series": "Local modes of Ca_Y–N_O in bixbyite Y₂O₃, by charge", "what_changes": "the charge", "about": "These values are gathered from the members' own records, and the series may have further members that aren't given here. A pair of members is compared in the methods that have both. The methods disagree on it if two put it in opposite orders, each by more than any stated margin, and it's otherwise too close to tell if one is within that margin. Signs are counted likewise. A percentage is null where the mean size is within the margin. Agreement between methods doesn't show that they're right.", "quantities": [{"quantity": "the harmonic wavenumber of the highest local vibrational mode of the defect's light atoms and their neighbours, in cm⁻¹", "methods_and_checks": ["Plane-wave PAW DFT in VASP, by finite displacements, in cells of 64 to 224 sites. Each method relaxes the defect itself, on one fixed lattice. A mode counts as local only outside the host's phonon bands, so a defect with none may still vibrate faster than one whose mode lies in a gap between them. Another method's value is for the mode that is highest in r²SCAN, though it may not be that method's own highest. It's r²SCAN's value times their ratio, which may be from a smaller cell or fewer k-points. A small v is a vacancy. For modes of heavier atoms, r²SCAN passed a check against 45 measured lines in semiconductors, with none in an oxide. It found no mode for one. Its harmonic values of the rest were 2.0% off on average and 9% at worst, and its changes between defects in one host were 8% off, with the right sign in 269 of the 270 that were over 3%. HSE06 was about 2% off, and PBEsol and RPBE 3 to 4% too low."], "members": [{"member": "+1", "note": "In r²SCAN it lies 58% above the host's phonon bands. The light atom with the largest share is N (55%), which is nearest to O at 1.40 Å and Ca at 2.36 Å.", "r²SCAN": 978.0, "HSE06": 1065.0, "PBEsol": 1008.0, "RPBE": 968.0}, {"member": "+2", "note": "In r²SCAN it lies 126% above the host's phonon bands. The light atom with the largest share is N (54%), which is nearest to O at 1.27 Å and Ca at 2.44 Å.", "r²SCAN": 1399.0, "HSE06": 1508.0, "PBEsol": 1382.0, "RPBE": 1352.0}, {"member": "+3", "note": "In r²SCAN it lies 74% above the host's phonon bands. The light atom with the largest share is N (59%), which is nearest to O at 1.36 Å and O at 1.39 Å.", "r²SCAN": 1079.0, "HSE06": 1150.0, "PBEsol": 1064.0, "RPBE": 1043.0}], "agreement": {"margin": 10.0, "all methods": {"on_each_member's_sign": {"agree": 3, "disagree": 0}, "on_each_pair's_order": {"agree": 3, "disagree": 0}}, "HSE06 against r²SCAN": {"on_each_member's_sign": {"agree": 3, "disagree": 0}, "on_each_pair's_order": {"agree": 3, "disagree": 0}, "mean_difference": 89.0, "mean_absolute_difference_as_percent_of_the_mean_size": 7.7, "mean_absolute_difference_in_changes_between_members_as_percent_of_their_mean_size": 9.0}, "PBEsol against r²SCAN": {"on_each_member's_sign": {"agree": 3, "disagree": 0}, "on_each_pair's_order": {"agree": 3, "disagree": 0}, "mean_difference": -0.667, "mean_absolute_difference_as_percent_of_the_mean_size": 1.8, "mean_absolute_difference_in_changes_between_members_as_percent_of_their_mean_size": 11.2}, "RPBE against r²SCAN": {"on_each_member's_sign": {"agree": 3, "disagree": 0}, "on_each_pair's_order": {"agree": 3, "disagree": 0}, "mean_difference": -31.0, "mean_absolute_difference_as_percent_of_the_mean_size": 2.7, "mean_absolute_difference_in_changes_between_members_as_percent_of_their_mean_size": 8.8}}}]}